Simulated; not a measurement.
{"material": "P4₂/mmc PtS(112) on R-3 CaMgC₂O₆(10-14)", "family": "junctions of semiconductors and insulators", "design": {"substrate": "CaMgC2O6", "film": "PtS", "fit": 1}, "method": "One abrupt interface between two stoichiometric slabs in vacuum, at 0 K, with the film strained to the substrate. Indices are on the axes of each space group's standard setting. Each crystal was relaxed beforehand in r²SCAN+rVV10 in VASP. The learned potential PET-MAD ranked its faces and endings, and with D3 chose the arrangement, and but for magnetic metals and some other magnets set the film's thinning and inner displacements and each slab's far face, which DFT holds as they are. r²SCAN+rVV10 in our DFT code (PAW, 480 eV, dipole correction) relaxed up to 6 Å on each side of the interface, and the same atoms of each slab alone, for up to three pairs of endings. The values are those of the pair with the highest work of separation less the cost of its two cuts, which is the potential's less what the bare slabs gain in DFT. Band edges are those of the unstrained bulk crystals in HSE06, plus any spin–orbit shift from r²SCAN in VASP, lined up by the atoms' potentials in each slab's middle, and followed to the interface along any field there.", "check_against_measurements": {"summary": "The valence offsets were compared with published measurements on 103 pairs, whatever face was measured, and the conduction offsets on 40, many of them derived from measured gaps. They were 0.91 and 0.93 eV off (root mean square). Half of the valence offsets were within 0.38 eV, but 19 missed by over 1 eV, and the worst by 3.9 eV. Sorted afterwards, those with a face that is said to be made neutral by a partly filled plane, or with a warning of a field, did no better than predicting no change, and those with a gap of over 6 eV were about 1.2 eV off. The work and the dipole are unchecked. About a fifth of the library was added after this comparison: most of its magnets, ordered alloys and semimetals, every crystal of over 24 atoms, and those with Pr, Nd or a noble gas.", "properties": {"valence offset": {"bar": "missed, with a mean error in a change of 0.92 eV, against a bar of 0.35 and 1.76 for predicting no change", "least_change_taken_as_resolved": "0.95 eV"}, "conduction offset": {"bar": "missed, with a mean error in a change of 0.70 eV, against a bar of 0.35 and 1.42 for predicting no change", "least_change_taken_as_resolved": "0.95 eV"}}}, "known_limit": "Our DFT code often warns that a k-mesh, which is shifted off Γ, lacks the crystal's symmetry. For 107 bulk crystals with that warning, the HSE06 gaps were within 0.1 eV of VASP's. Its effect on the slabs is untested.", "warnings": ["Nothing tests how far the two crystals would react in time, or whether this interface could be grown. Other faces, endings or oxygen contents can give very different values."], "substrate": {"formula": "CaMgC2O6", "space_group": "R-3", "lattice_lengths_A": [4.799, 4.799, 15.788], "face": "(10-14)", "cells_in_the_ending": 1, "outer_planes_before_relaxing": "O₂, CaMgC₂O₂ at 0.9 Å, O₂ at 1.7 Å, O₂ at 3.0 Å", "on_the_relaxed_bare_face": "each element's outermost atom lies at a depth of 0.0 Å for O, 0.6 Å for C, 0.8 Å for Ca and 0.9 Å for Mg", "hse06_gap_eV": 7.2, "r2scan_rvv10_gap_without_spin_orbit_coupling_eV": 5.84, "spin_orbit_coupling_included": false, "bare_ionisation_energy_eV": 7.98, "bare_electron_affinity_eV": 0.78}, "film": {"formula": "PtS", "space_group": "P4_2/mmc", "lattice_lengths_A": [3.476, 3.476, 6.121], "face": "(112)", "cells_in_the_ending": 1, "outer_planes_before_relaxing": "Pt₂S₂, Pt₂S₂ at 1.9 Å", "on_the_relaxed_bare_face": "each element's outermost atom lies at a depth of 0.0 Å for S and 0.3 Å for Pt", "note": "The lattice lengths are the unstrained crystal's, and the bare levels the strained film's.", "hse06_gap_eV": 1.57, "r2scan_rvv10_gap_without_spin_orbit_coupling_eV": 0.8, "spin_orbit_coupling_included": true, "bare_ionisation_energy_eV": 5.92, "bare_electron_affinity_eV": 4.35}, "fit": "1 cell of PtS(112) on 1 of CaMgC₂O₆(10-14), with [1-10] along [1-210], in 36.7 Å² and 118 atoms; the film is strained by −2.4% and −2.7% in the plane and +3.4% along its normal", "values": {"valence_offset_eV": 3.47, "conduction_offset_eV": -2.16, "work_of_separation_J_per_m2": 1.12, "shortest_distance_across_A": 2.17, "interface_dipole_eV": 1.41, "alignment": "straddling (type I), with the lower conduction edge in PtS and the higher valence edge in PtS"}, "standard_errors": {}, "definitions": {"valence_offset_eV": "The film's valence edge less the substrate's.", "conduction_offset_eV": "The film's conduction edge less the substrate's.", "work_of_separation_J_per_m2": "The energy to part the interface into two relaxed slabs, with the film still strained.", "shortest_distance_across_A": "The shortest distance between an atom of the substrate and one of the film.", "interface_dipole_eV": "How far joining raises the film's levels against the substrate's, from where a common vacuum level puts them."}, "search": ["the learned potential PET-MAD, with D3's dispersion, relaxed 32 placings, and has a work of separation of 1.17 J/m² for this one", "CaMgC₂O₆ ends, before relaxing and in one cell of its face, in O₂, CaMgC₂O₂ at 0.9 Å, O₂ at 1.7 Å, O₂ at 3.0 Å", "PtS ends, before relaxing and in one cell of its face, in Pt₂S₂, Pt₂S₂ at 1.9 Å"], "other_endings": [], "bonding": "shortest distance across 2.17 Å (Pt–O, the film's atom first); contacts within 1.17 times their covalent radii and 0.7 Å of both atoms' shortest: Pt–O 5.5 per nm² at 2.17–2.21 Å, S–Mg 2.7 per nm² at 2.82 Å, S–Ca 2.7 per nm² at 2.85 Å", "structure": {"cell_A": [[4.799, 0.0, 0.0], [0.0, 7.642, 0.0], [0.0, 0.0, 56.0]], "symbols": "O O C O Ca Mg O C O O O O C O Ca Mg O C O O O O C O Ca Mg O C O O O O C O Ca Mg O C O O O O C O Ca Mg O C O O O O C O Ca Mg O C O O O O C O Ca Mg O C O O Pt Pt S S Pt Pt S S Pt Pt S S Pt Pt S S Pt Pt S S Pt Pt S S Pt Pt S S Pt Pt S S Pt Pt S S Pt Pt S S Pt Pt S S Pt Pt S S", "substrate_atoms": 70, "positions_from_the_learned_potential_A": [[1.96, 5.86, 6.79], [3.33, 2.17, 6.93], [2.48, 6.81, 7.44], [1.22, 2.72, 7.46], [0.04, 4.79, 7.58], [0.03, 1.05, 7.7], [3.77, 6.94, 7.47], [2.5, 2.84, 7.62], [1.75, 7.63, 8.13], [2.93, 3.7, 8.49], [4.31, 1.31, 9.63], [0.77, 5.15, 9.78], [0.02, 2.21, 10.39], [3.53, 5.79, 10.39], [2.37, 0.21, 10.42], [2.41, 4.05, 10.43], [1.29, 2.31, 10.48], [0.0, 5.87, 10.52], [4.05, 2.96, 11.09], [0.52, 6.71, 11.34], [1.89, 4.35, 12.42], [3.17, 0.5, 12.67], [2.4, 5.22, 13.23], [1.12, 1.14, 13.28], [4.8, 3.23, 13.31], [4.8, 7.05, 13.31], [3.68, 5.32, 13.34], [2.4, 1.24, 13.4], [1.63, 5.96, 13.95], [2.91, 2.11, 14.2], [4.29, 7.36, 15.28], [0.77, 3.51, 15.53], [4.8, 0.59, 16.09], [3.52, 4.15, 16.14], [2.4, 6.24, 16.17], [2.4, 2.42, 16.17], [1.28, 0.69, 16.2], [4.8, 4.25, 16.26], [4.03, 1.33, 16.81], [0.51, 5.12, 17.06], [1.89, 2.74, 18.15], [3.17, 6.53, 18.4], [2.4, 3.61, 18.95], [1.12, 7.17, 19.0], [4.8, 1.61, 19.03], [4.8, 5.44, 19.03], [3.68, 3.7, 19.07], [2.4, 7.27, 19.12], [1.63, 4.34, 19.67], [2.91, 0.49, 19.92], [4.3, 5.76, 21.05], [0.79, 1.91, 21.28], [0.02, 6.61, 21.86], [3.54, 2.52, 21.88], [2.4, 4.59, 21.85], [2.42, 0.79, 21.89], [1.29, 6.69, 21.98], [0.02, 2.63, 22.01], [4.06, 7.34, 22.6], [0.51, 3.49, 22.82], [1.85, 1.17, 23.85], [3.11, 4.81, 24.11], [2.39, 1.97, 24.69], [1.1, 5.51, 24.78], [0.05, 0.02, 24.83], [4.77, 3.79, 24.8], [3.65, 2.07, 24.79], [2.37, 5.6, 24.8], [1.6, 2.66, 25.47], [2.94, 6.54, 25.49], [4.53, 7.12, 48.91], [0.14, 3.3, 48.92], [3.52, 1.49, 49.21], [1.16, 5.31, 49.2], [2.37, 5.85, 47.29], [2.31, 2.03, 47.29], [1.08, 0.09, 47.22], [3.6, 3.91, 47.22], [4.73, 4.35, 45.26], [4.76, 0.52, 45.25], [3.46, 6.26, 45.27], [1.22, 2.44, 45.27], [2.34, 2.86, 43.29], [2.35, 6.68, 43.29], [1.06, 4.77, 43.29], [3.62, 0.95, 43.29], [4.74, 1.36, 41.31], [4.74, 5.18, 41.31], [3.46, 3.27, 41.31], [1.22, 7.09, 41.31], [2.34, 7.51, 39.33], [2.35, 3.68, 39.33], [1.06, 1.77, 39.33], [3.62, 5.59, 39.33], [4.74, 6.01, 37.35], [4.74, 2.19, 37.35], [3.46, 0.28, 37.35], [1.22, 4.1, 37.35], [2.34, 4.51, 35.37], [2.35, 0.69, 35.37], [1.06, 6.42, 35.37], [3.62, 2.6, 35.37], [4.74, 3.01, 33.39], [4.74, 6.83, 33.39], [3.46, 4.92, 33.39], [1.22, 1.1, 33.39], [2.33, 1.51, 31.4], [2.35, 5.33, 31.42], [1.05, 3.43, 31.4], [3.62, 7.25, 31.41], [4.75, 0.01, 29.45], [4.74, 3.84, 29.42], [3.45, 1.94, 29.42], [1.25, 5.75, 29.44], [2.35, 6.14, 27.53], [2.34, 2.32, 27.52], [1.05, 0.42, 27.47], [3.67, 4.23, 27.39]], "relaxed_positions_A": [[1.96, 5.86, 6.79], [3.33, 2.17, 6.93], [2.48, 6.81, 7.44], [1.22, 2.72, 7.46], [0.04, 4.79, 7.58], [0.03, 1.05, 7.7], [3.77, 6.94, 7.47], [2.5, 2.84, 7.62], [1.75, 7.63, 8.13], [2.93, 3.7, 8.49], [4.31, 1.31, 9.63], [0.77, 5.15, 9.78], [0.02, 2.21, 10.39], [3.53, 5.79, 10.39], [2.37, 0.21, 10.42], [2.41, 4.05, 10.43], [1.29, 2.31, 10.48], [0.0, 5.87, 10.52], [4.05, 2.96, 11.09], [0.52, 6.71, 11.34], [1.89, 4.35, 12.42], [3.17, 0.5, 12.67], [2.4, 5.22, 13.23], [1.12, 1.14, 13.28], [4.8, 3.23, 13.31], [4.8, 7.05, 13.31], [3.68, 5.32, 13.34], [2.4, 1.24, 13.4], [1.63, 5.96, 13.95], [2.91, 2.11, 14.2], [4.29, 7.36, 15.28], [0.77, 3.51, 15.53], [4.8, 0.59, 16.09], [3.52, 4.15, 16.14], [2.4, 6.24, 16.17], [2.4, 2.42, 16.17], [1.28, 0.69, 16.2], [4.8, 4.25, 16.26], [4.03, 1.33, 16.81], [0.51, 5.12, 17.06], [1.89, 2.74, 18.15], [3.17, 6.53, 18.4], [2.4, 3.61, 18.95], [1.12, 7.17, 19.0], [4.8, 1.61, 19.03], [4.8, 5.44, 19.03], [3.68, 3.7, 19.07], [2.4, 7.27, 19.12], [1.63, 4.34, 19.67], [2.91, 0.49, 19.92], [4.28, 5.75, 21.03], [0.79, 1.91, 21.26], [0.01, 6.61, 21.84], [3.54, 2.53, 21.86], [2.39, 4.59, 21.88], [2.41, 0.79, 21.9], [1.29, 6.69, 21.94], [0.01, 2.63, 21.99], [4.06, 7.34, 22.58], [0.51, 3.49, 22.8], [1.84, 1.16, 23.84], [3.11, 4.81, 24.11], [2.38, 1.98, 24.67], [1.09, 5.53, 24.72], [0.04, 0.03, 24.84], [4.77, 3.8, 24.81], [3.65, 2.08, 24.74], [2.37, 5.61, 24.78], [1.6, 2.66, 25.46], [2.93, 6.55, 25.48], [4.53, 7.15, 48.94], [0.14, 3.33, 48.94], [3.52, 1.52, 49.23], [1.16, 5.34, 49.22], [2.37, 5.88, 47.31], [2.31, 2.05, 47.32], [1.08, 0.12, 47.24], [3.6, 3.94, 47.24], [4.73, 4.37, 45.28], [4.76, 0.55, 45.28], [3.46, 6.29, 45.29], [1.22, 2.47, 45.29], [2.34, 2.89, 43.32], [2.35, 6.71, 43.31], [1.06, 4.8, 43.32], [3.62, 0.98, 43.32], [4.74, 1.39, 41.33], [4.75, 5.21, 41.33], [3.46, 3.3, 41.33], [1.22, 7.12, 41.33], [2.34, 7.53, 39.35], [2.35, 3.71, 39.35], [1.06, 1.8, 39.35], [3.62, 5.62, 39.35], [4.74, 6.04, 37.37], [4.75, 2.21, 37.37], [3.46, 0.3, 37.37], [1.22, 4.12, 37.37], [2.34, 4.54, 35.39], [2.35, 0.72, 35.39], [1.06, 6.45, 35.39], [3.62, 2.63, 35.39], [4.74, 3.04, 33.41], [4.75, 6.86, 33.41], [3.46, 4.95, 33.41], [1.22, 1.13, 33.41], [2.33, 1.53, 31.42], [2.35, 5.35, 31.43], [1.05, 3.44, 31.42], [3.62, 7.26, 31.43], [4.75, 0.01, 29.45], [4.76, 3.83, 29.42], [3.45, 1.94, 29.43], [1.26, 5.75, 29.44], [2.36, 6.14, 27.54], [2.34, 2.33, 27.52], [1.05, 0.42, 27.47], [3.69, 4.23, 27.38]], "largest_force_eV_per_A": 0.015}, "run_times": ["structure search with the learned potential PET-MAD and D3 (118 atoms): 436 s on 16 vCPUs (AMD EPYC).", "r²SCAN+rVV10 potentials and edges of a bulk crystal in our DFT code, 2 runs (4 to 10 atoms): 6 to 8 s each on 16 vCPUs (AMD EPYC, Intel Xeon).", "HSE06 band edges of a bulk crystal in our DFT code, 2 runs (4 to 10 atoms): 7 to 8 s each on 16 vCPUs (Intel Xeon).", "r²SCAN+rVV10 relaxation of a slab in our DFT code, 3 runs (48 to 118 atoms): 40 to 177 s each on 16 vCPUs (AMD EPYC).", "r²SCAN+rVV10 single point of a slab in our DFT code, 3 runs (48 to 118 atoms): 30 to 227 s each on 16 vCPUs (AMD EPYC, Intel Xeon)."]}